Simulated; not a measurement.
{"formula": "Sc2MoRh5B2", "space_group": "P4/mbm", "property": "plasma frequency and Fermi velocity", "method": {"name": "r²SCAN", "program": "The DFT code and BoltzTraP2 26.3.1", "known_error": "In our tests on 28 metals, its plasma frequencies missed the measured ones by 13% in the median and were mostly too high, most of all in the magnets Fe and FeSn, at 1.7 and 2.6 times the measured."}, "notes": ["BoltzTraP2 interpolated the bands from 220 irreducible k-points. The sums over the Fermi surface are at 300 K, without spin–orbit coupling. The plasma frequency is Drude's, unscreened. All electrons are taken to have one mean free path λ, which isn't calculated. Correlations that make electrons heavier are left out."], "values": {"plasma_frequency_eV": 3.62, "rms_fermi_velocity_1e5_m_per_s": 3.31, "resistivity_times_mean_free_path_1e-16_ohm_m2": 13.3, "lowest_plasma_frequency_eV": 2.08, "highest_plasma_frequency_eV": 5.54, "resistivity_times_mean_free_path_along_best_axis_1e-16_ohm_m2": 6.11, "resistivity_times_mean_free_path_along_worst_axis_1e-16_ohm_m2": 32.5}, "structure": {"cell": {"a": 9.433, "c": 3.045}, "sites": [["Sc", "4g", 0.1763, 0.6763, 0], ["Mo", "2a", 0, 0, 0], ["Rh", "2c", 0, 0.5, 0.5], ["Rh", "8j", 0.0713, 0.223, 0.5], ["B", "4g", 0.3789, 0.8789, 0]], "relaxed_in": "r²SCAN", "starting_structure": "a guess, made by putting other elements into a known structure and scaling its cell"}, "ground_state": {"method": "r²SCAN", "program": "dft", "energy_above_hull_meV_per_atom": 103, "magnetic_order": "none"}, "notes_on_the_results": {"notes": ["The plasma frequency is 2.08 eV in the ab plane and 5.54 along c, with a root mean square of 3.62. On their own k-mesh, these sums have 0.62 states per eV and atom at the Fermi level.", "The resistivity times λ is 32.5 × 10⁻¹⁶ Ω m² in the ab plane and 6.11 along c, with a harmonic mean of 13.3."]}, "run_times": {"this_property": ["r²SCAN single point with band energies, 5 runs (20 atoms, 162 k-points): from 9 s (bands at 45 k-points) to 46 s (bands at 320 k-points) on 16 vCPUs, summing to 2.1 min.", "BoltzTraP2, band interpolation and Boltzmann transport, 3 runs (20 atoms, 12 bands): from 3 s (45 irreducible k-points) to 4 s (220 irreducible k-points) on 4 vCPUs (Intel Xeon), summing to 11 s.", "Together these used 35 vCPU-minutes."]}}